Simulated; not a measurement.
{"formula": "FrAuS", "space_group": "Cmcm", "property": "relaxed structure and formation energy", "method": {"name": "r²SCAN+rVV10", "program": "dft", "known_error": "On compounds with a large volume per atom in our tests, it missed measured formation enthalpies by 0.06 eV per atom and volumes by 1.7% on average."}, "notes": ["A learned potential took the relaxation's first steps, and DFT finished it. No distortion of lower symmetry was looked for, except any that an order of spins or orbitals brings, so the crystal may be unstable against one.", "The values with spin–orbit coupling rest on a further run, with no atom moved. All the others leave it out.", "The hull is built from a list of measured and predicted phases of these elements, in the same method. Most of those were relaxed by a learned potential and then loosely by DFT, which in a few left the potential's cell as it was.", "The formation energy is relative to bcc Fr (a calculated form, as the solid has never been made), fcc Au and orthorhombic S₈.", "Nearly all the compounds of Fr from which the hull is built are copies of like elements' compounds, so a missing competing phase is likelier than usual.", "Francium has no stable isotope, so this crystal is radioactive.", "The gap in r²SCAN+rVV10 is typically 20 to 30% too narrow, by our tests.", "With spin–orbit coupling a gap in r²SCAN+rVV10 is usually too narrow, so it needn't be nearer the real one than the gap without."], "structure": {"cell": {"a": 7.082, "b": 8.55, "c": 6.735}, "sites": [["Fr", "4c", 0, 0.375, 0.25], ["Au", "4a", 0, 0, 0], ["S", "4c", 0, 0.8133, 0.25]], "relaxed_in": "r²SCAN+rVV10", "before_relaxation": {"source": "a guess, made by putting other elements into another crystal's structure, with its cell estimated from like compounds, by learned potentials and a fit to DFT's volumes", "space_group": "Cmcm", "cell": {"a": 7.077, "b": 8.599, "c": 6.929}, "sites": [["Fr", "4c", 0, 0.3748, 0.25], ["Au", "4a", 0, 0, 0], ["S", "4c", 0, 0.8157, 0.25]]}}, "values": {"formation_energy_eV_per_atom": -0.842, "energy_above_hull_meV_per_atom": 0, "band_gap_eV": 2.01, "gap_is_direct": false, "least_direct_gap_eV": 2.21, "density_g_per_cm3": 7.36, "volume_Å3_per_atom": 33.98, "magnetic_order": "none", "formation_energy_with_spin_orbit_eV_per_atom": -0.834, "band_gap_with_spin_orbit_eV": 1.9, "least_direct_gap_with_spin_orbit_eV": 2.08, "dimensions_of_bonding": 3, "is_polar": false, "nearest_neighbours_Å": {"Au–S": 2.32, "Fr–S": 3.58}, "neighbours": {"Fr": "5 S (2 at 3.58, 2 at 3.73 and 1 at 3.75 Å) and 2 Au at 3.62 Å", "Au": "2 S at 2.32 Å (180° apart)", "S": "2 Au at 2.32 Å (93° apart) and 5 Fr (2 at 3.58, 2 at 3.73 and 1 at 3.75 Å) [distorted SAu₂Fr₅ pentagonal bipyramid]"}, "shortest_distances_of_other_pairs_Å": {"Au–Au": 3.37, "Fr–Fr": 3.99}, "lowest_mixture_of_other_formulas": [{"formula": "Fr4Au6S5", "space_group": "P31m", "share_of_atoms": 0.714, "formation_energy_eV_per_atom": -0.711, "structure_is_by_analogy": true}, {"formula": "Fr3AuS2", "space_group": "R-3c", "share_of_atoms": 0.286, "formation_energy_eV_per_atom": -1.063, "structure_is_by_analogy": true}], "energy_above_that_mixture_meV_per_atom": -30}, "notes_on_the_results": {"notes": ["Another structure of this formula, one built by analogy with a form of CsAuTe, in space group Pmma, lies 27 meV per atom above the crystal.", "The relaxed crystal is itself among the listed phases, one built by analogy with a form of CsAuS.", "No moments survive from a start with parallel spins.", "The band gap is indirect, from the zone-boundary point k = (0, 1, 0) to a point near k = (0, 0.11, 0). The least direct gap lies at a point near k = (0, 0.11, 0). Here k is in the reciprocal axes of the conventional cell."]}, "run_times": {"relaxation_and_ground_state": ["The learned potential PET-MAD, first guess at the structure, which DFT may not use (6 atoms): 13 s on 4 vCPUs (AMD EPYC).", "r²SCAN+rVV10 single point, 3 runs (6 atoms): from 12 s (32 k-points) to 34 s (48 k-points, spin-polarised) on 4 vCPUs (Intel Xeon), summing to 72 s.", "r²SCAN+rVV10 relaxation, 2 runs (6 atoms, 48 k-points): 23 s (2 steps) and 2.4 min (11 steps) on 4 vCPUs (Intel Xeon).", "r²SCAN+rVV10 single point with band energies, 3 runs (6 atoms, 48 k-points): from 12 s (bands at 8 k-points) to 31 s (bands at 70 k-points) on 4 vCPUs (Intel Xeon), summing to 61 s.", "r²SCAN+rVV10+SOC single point with band energies (6 atoms, 32 k-points, bands at 12 k-points): 62 s on 4 vCPUs (Intel Xeon).", "r²SCAN+rVV10+SOC single point with band energies (6 atoms, 32 k-points, with a search for the band edges over many further k-points): 2.2 min on 16 vCPUs (Intel Xeon).", "Together these used 60 vCPU-minutes."]}}